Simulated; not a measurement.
{"property": "nucleation of a metal on a surface: a small cluster, flat against heaped", "metal": "Mo", "atoms": 4, "substrate": "bare β-Mo₂N(001)", "series": ["Mo clusters on bare β-Mo₂N(001), by the number of atoms", "Clusters of 4 atoms on bare β-Mo₂N(001), by the metal", "Clusters of 4 Mo atoms, by the substrate"], "slab": "The slab was cut from the bulk crystal, with 4 atomic layers. The lowest 2 are held at the bulk's places. Its cell has 96 atoms. In r²SCAN+rVV10 this slab is slightly lower with weak magnetic moments, which may be an artefact of the functional.", "method": "Plane-wave PAW DFT, with a dipole correction, a 3×3 k-mesh and 0.15 eV of Gaussian smearing, from which the energies are extrapolated to none. PBEsol (cutoff 510 eV) chose the structures. r²SCAN+rVV10 (510 eV) and RPBE (510 eV) relaxed those again wherever they give a value, with no wider search. All are on r²SCAN+rVV10's lattice. In the DFT code each final energy had a search for lower electronic states with collinear spins, which doesn't try every magnetic order. There is no spin–orbit, zero-point or thermal term, and no vibrations were calculated. The free atom is in each method's lowest state, which needn't be the real atom's.", "search": "The learned potentials PET-MAD-S v1.6.0 and PET-OMat-S v1.0.0 (with D3) and a third one relaxed 466 random, grown and altered starts, and any that split or came within 4.3 Å of its periodic image was dropped. PBEsol at 450 eV on a 2×2 k-mesh shifted off Γ began to relax 18 of their low structures, and went on with 6, of which 2 had the full settings. A potential also chose some of the relaxations' steps, but every structure here ends on DFT's own forces (at most 0.06 eV/Å, or 0.08 in the other relaxed methods).", "definitions": "A cluster is heaped if an atom sits on top of others, or stands over 1.2 Å above one and clearly further from the slab, so an upright one counts. Any other is called flat, and can be tilted, puckered or even three-dimensional. Either may be a saddle. One under which a bond of the slab has parted counts apart, as reacted. Reactions, alloying and defects weren't searched for. But for their difference, the energies are of the lower of flat and heaped, and a positive binding is a gain.", "known_errors": "This method missed our own marks against measurements. In r²SCAN+rVV10, dimers' binding on metals had a median error of 47% (0.09 eV; always guessing the measured median gives 34%), too strong in 6 of 14, with the right sign in 10 of 11 changes over 0.1 eV. Lone atoms' binding, nearly all on metals, had a median error of 26% (0.53 eV; always guessing the measured median gives 15%), too strong in 21 of 26, with the right sign in 48 of 62 changes over 0.1 eV. Whether the flat cluster of six is the lower gave the observed wetting in 50 of 59 pairs, and wrongly said 'wets' in 9 and 'does not wet' in 0, while guessing that metals alone are wetted gets 50. No nitride, silica or passivated face was among these. A search of twice the effort from another seed, on 25 random pairs of this sort, ended over 0.1 eV lower for 8 of 129 structures and as much higher for 1 (by at most 1.2 eV, or 11% of that one's binding against free atoms). It found 6 forms that the first hadn't, and missed 3. With a denser mesh (and a metal one layer thicker) or a wider sheet, the binding per atom of 12 clusters of four against free atoms moved by at most 0.09 eV (2%). Heaped less flat moved by at most 0.11 eV (10% of its mean size), but for one case whose new search missed the lowest heap, by 2.0 eV.", "doubts": ["Some of these results are doubtful; see the notes after them."], "energies_eV": {"heaped less flat, for the whole cluster (positive if flat is lower)": {"PBEsol": 1.9, "r²SCAN+rVV10": 1.8, "RPBE": 1.44}, "binding per atom, against lone adatoms": {"PBEsol": 0.83, "r²SCAN+rVV10": 0.91, "RPBE": 0.94}, "binding of the last atom, against a lone adatom": {"PBEsol": 1.62, "r²SCAN+rVV10": 1.74, "RPBE": 1.72}, "energy per atom over the bulk metal": {"PBEsol": 1.42, "r²SCAN+rVV10": 1.47, "RPBE": 1.43}, "binding per atom, against free atoms": {"PBEsol": 5.7, "r²SCAN+rVV10": 4.52, "RPBE": 4.22}, "binding against two clusters, of 2 and 2 atoms": {"PBEsol": 2.15, "r²SCAN+rVV10": 2.07, "RPBE": 1.96}}, "agreement_on_the_sign": {"heaped less flat, for the whole cluster (positive if flat is lower)": "all 3 methods agree", "binding per atom, against lone adatoms": "all 3 methods agree"}, "structures_in_PBEsol": {"surface_cell_ang": [[12.01, 0.0], [0.0, 12.01]], "flat": {"shape": "planar", "raised_atoms": 0, "distances_between_neighbours_ang": [2.39, 2.39, 2.39, 2.39, 2.89], "each_atom's_nearest_in_the_slab_ang": ["Mo 2.69, Mo 2.70, Mo 2.70, Mo 2.95", "N 2.08", "N 2.08", "Mo 2.68, Mo 2.70, Mo 2.70, Mo 2.96"], "heights_over_the_clean_slab's_highest_atom_but_H_ang": [1.46, 1.76, 1.76, 1.47], "largest_move_of_a_slab_atom_but_H_ang": 0.2, "bader_charge_e": 0.43, "atoms'_Hirshfeld_moments_muB": [0.0, 0.0, 0.0, 0.0], "moment_of_the_cell_muB": 0.0, "work_function_eV": 4.13, "binding_within_the_cluster_lifted_off_and_frozen_eV": 10.76, "binding_of_that_frozen_cluster_to_the_slab_eV": 12.04, "distance_to_its_periodic_image_ang": 9.7, "atoms_from_its_middle_ang": ["Mo -1.33 -1.33 -0.15", "Mo -1.02 1.02 0.15", "Mo 1.02 -1.02 0.15", "Mo 1.33 1.33 -0.15"], "nearest_slab_atoms_ang": ["N 1.56 -1.56 -1.79", "N -1.56 1.56 -1.79", "Mo 0.00 0.00 -2.07", "Mo -0.10 -3.03 -1.85", "Mo -3.03 -0.10 -1.85", "Mo 0.10 3.03 -1.85", "Mo 3.03 0.10 -1.85", "Mo -2.99 -2.99 -1.93", "Mo 2.99 2.99 -1.94"]}, "heaped": {"shape": "three-dimensional", "raised_atoms": 1, "distances_between_neighbours_ang": [2.33, 2.4, 2.45, 2.49, 2.55, 3.06], "each_atom's_nearest_in_the_slab_ang": ["Mo 2.45, Mo 2.76", "Mo 2.47, Mo 2.74, Mo 2.82", "Mo 3.80", "N 2.08"], "heights_over_the_clean_slab's_highest_atom_but_H_ang": [1.51, 1.5, 3.35, 1.67], "largest_move_of_a_slab_atom_but_H_ang": 0.4, "bader_charge_e": 0.35, "atoms'_Hirshfeld_moments_muB": [0.0, 0.0, 0.0, 0.0], "moment_of_the_cell_muB": 0.0, "work_function_eV": 3.95, "binding_within_the_cluster_lifted_off_and_frozen_eV": 10.49, "binding_of_that_frozen_cluster_to_the_slab_eV": 10.41, "distance_to_its_periodic_image_ang": 9.5, "atoms_from_its_middle_ang": ["Mo 1.50 0.66 -0.50", "Mo -0.66 -1.50 -0.51", "Mo 0.12 -0.18 1.34", "Mo -0.96 1.02 -0.34"], "nearest_slab_atoms_ang": ["N -1.07 1.10 -2.41", "Mo 0.44 -0.40 -2.43", "Mo -2.59 -0.58 -2.22", "Mo 0.62 2.63 -2.22", "Mo 0.45 -3.40 -2.26", "Mo 3.44 -0.41 -2.26", "Mo -2.55 2.59 -2.40", "Mo -2.46 -3.41 -2.31", "Mo 3.44 2.50 -2.31", "N 2.11 -2.07 -2.13"]}}, "lone_adatom": {"binding_against_the_free_atom_eV": {"PBEsol": 4.87, "r²SCAN+rVV10": 3.61, "RPBE": 3.28}, "in_PBEsol": {"each_atom's_nearest_in_the_slab_ang": ["Mo 2.49, Mo 2.49, Mo 2.53, Mo 2.54"], "heights_over_the_clean_slab's_highest_atom_but_H_ang": [1.08], "largest_move_of_a_slab_atom_but_H_ang": 0.11, "bader_charge_e": -0.1, "atoms'_Hirshfeld_moments_muB": [0.0], "moment_of_the_cell_muB": 0.0, "work_function_eV": 3.79}}, "free_atom's_unpaired_electrons": {"PBEsol": 6.0, "r²SCAN+rVV10": 6.0, "RPBE": 6.0}, "bulk_metal_cohesive_energy_eV": {"PBEsol": 7.12, "r²SCAN+rVV10": 5.99, "RPBE": 5.65}, "clean_slab_in_PBEsol": {"work_function_eV": 3.91}, "other_runs": "Those of the lone adatom, the clean slab and the other references are in this pair's record of two atoms, and each smaller cluster's in its own.", "notes_on_the_results": {"doubts": ["With 2 and 3 Mo a reacted structure lies lower in PBEsol, so the intact ones that the energies use are only metastable.", "The clean slab is magnetic in r²SCAN+rVV10, which may be an artefact, and the energies there include whatever of that magnetism the metal quenches."]}, "run_times": ["relaxations with a learned potential, and not DFT, 5 runs (100 atoms): 1 to 18 s each on one shared H100.", "search for a cluster's structures on the learned potential PET-MAD-S v1.6.0 (100 atoms): 660 s on 8 vCPUs (AMD EPYC).", "search for a cluster's structures on the learned potential PET-OMat-S v1.0.0 (100 atoms): 527 s on 8 vCPUs (AMD EPYC).", "PBEsol points of a first look at a cluster, in the DFT code, 9 runs (100 atoms): 138 to 328 s each on 16 vCPUs (AMD EPYC, Intel Xeon).", "PBEsol points of a first look at a cluster (first steps chosen on PET-OMat-S v1.0.0, corrected to them), in the DFT code, 3 runs (100 atoms): 157 to 230 s each on 16 vCPUs (AMD EPYC, Intel Xeon).", "PBEsol points of a first look at a cluster (first steps chosen on PET-MAD-S v1.6.0, corrected to them), in the DFT code, 6 runs (100 atoms): 138 to 752 s each on 16 vCPUs (AMD EPYC, Intel Xeon).", "PBEsol points that relax a cluster (first steps chosen on PET-MAD-S v1.6.0, corrected to them), in the DFT code, 4 runs (100 atoms): 177 to 425 s each on 8 vCPUs (Intel Xeon).", "PBEsol points that relax a cluster (first steps chosen on PET-OMat-S v1.0.0, corrected to them), in the DFT code (100 atoms): 240 s on 8 vCPUs (Intel Xeon).", "PBEsol points that relax a cluster, in the DFT code (100 atoms): 199 s on 8 vCPUs (Intel Xeon).", "PBEsol points that relax a cluster, with the search for lower states (first steps chosen on PET-MAD-S v1.6.0, corrected to them), in the DFT code, 2 runs (100 atoms): 441 to 621 s each on 32 vCPUs (AMD EPYC, Intel Xeon).", "r²SCAN+rVV10 points that relax a cluster, with the search for lower states (first steps chosen on PET-MAD-S v1.6.0, corrected to them), in the DFT code, 2 runs (100 atoms): 1,168 to 2,000 s each on 32 vCPUs (AMD EPYC, Intel Xeon).", "RPBE points that relax a cluster, with the search for lower states (first steps chosen on PET-MAD-S v1.6.0, corrected to them), in the DFT code, 2 runs (100 atoms): 910 to 1,847 s each on 32 vCPUs (Intel Xeon).", "PBEsol single points of a cluster lifted off its slab, with the search for lower states, in the DFT code, 2 runs (4 atoms): 59 to 72 s each on 8 vCPUs (Intel Xeon)."]}